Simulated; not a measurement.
{"formula": "AgGaS2", "space_group": "Pna2_1", "property": "Bader charges", "method": {"name": "r²SCAN, with Bader's analysis of the density", "program": "our DFT code", "known_error": "In our tests on over 100 crystals, our DFT code's and VASP's mean charges of an element differed by 0.01 e in the median, and by about 0.3 e at most, in perchlorates, where our DFT code's match a calculation with all the electrons."}, "notes": ["A Bader charge is not an oxidation state: in a salt it's usually smaller, and in an alloy it also counts how the atoms share the space.", "Our own script averages the atoms' charges, and gives any maximum of the density on a bond between two like atoms of a non-metal or metalloid to those atoms.", "The remaining notes are on the crystal's structure and ground state.", "r²SCAN puts Cu's and Ag's filled d levels too high, so such a compound's gap is typically 0.6 to 1.1 eV too narrow, and can close."], "structure": {"cell": {"a": 6.631, "b": 8.043, "c": 6.478}, "sites": [["Ag", "4a", 0.0856, 0.1263, 0], ["Ga", "4a", 0.0689, 0.6261, 0.008], ["S", "4a", 0.0589, 0.6083, 0.6545], ["S", "4a", 0.1001, 0.1404, 0.6097]], "relaxed_in": "r²SCAN", "starting_structure": "a guess, made by putting other elements into another crystal's structure, and relaxing or resizing it with learned potentials"}, "values": {"mean_charges_e": {"Ag": 0.45, "Ga": 1.34, "S": -0.89}, "mean_basin_volumes_Å3": {"Ag": 21.8, "Ga": 12.5, "S": 26.0}}, "ground_state": {"method": "r²SCAN", "program": "our DFT code", "energy_above_hull_meV_per_atom": 0, "magnetic_order": "none"}, "run_times": {"this_property": ["Our DFT code, r²SCAN single point with Bader charges (16 atoms, 120 k-points): 34 s on 4 vCPUs (AMD EPYC)."]}}